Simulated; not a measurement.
{"material": "Imma Ca₃GeO(110) on Fdd2 PtF₄(110)", "family": "junctions of semiconductors and insulators", "design": {"substrate": "PtF4", "film": "Ca3GeO", "fit": 1}, "method": "Our DFT code. r²SCAN+rVV10 with PAW at 480 eV and a dipole correction, on two stoichiometric slabs that meet at one interface, in vacuum. A metal's slab is about 12 Å thick, and another's about 18 to 22 Å, or less in the densest crystals. The learned potential PET-MAD, with D3, thins the strained film, relaxes each slab's far face, and searches the placings of a few stored endings. It moves a magnetic metal, and some other magnets, only as a whole, and those thin as a usual metal does. For up to three pairs of endings, DFT then relaxes up to 6 Å on each side of the interface, with the rest of the film rigid, and the same atoms of each slab alone. The values are those of the pair with the highest work of separation less the cost of its two cuts, which is the potential's less what the bare slabs gain in DFT. Band edges are the unstrained bulk crystals' in HSE06, plus spin–orbit shifts from r²SCAN in VASP where an element is as heavy as Cu (in a magnet, only with Se, Br, Te or I). They are lined up by the atoms' potentials in each slab's middle, and followed to the interface along any field there. Where a metal's carriers enter r²SCAN's own bands, they are read just behind the relaxed atoms. The crystals were relaxed once beforehand in VASP's r²SCAN+rVV10, and PET-MAD ranked their faces.", "check_against_measurements": {"summary": "The valence offsets were compared with published measurements on 103 pairs, whatever face was measured, and the conduction offsets on 40, many of them derived from measured gaps. They were 0.91 and 0.93 eV off (root mean square). Half of the valence offsets were within 0.38 eV, but 19 missed by over 1 eV, and the worst by 3.9 eV. Sorted afterwards, those with a face that is said to be made neutral by a partly filled plane, or with a warning of a field, did no better than predicting no change, and those with a gap of over 6 eV were about 1.2 eV off. The work and the dipole are unchecked. About a fifth of the library was added after this comparison: most of its magnets, ordered alloys and semimetals, every crystal of over 24 atoms, and those with Pr, Nd or a noble gas.", "properties": {"valence offset": {"bar": "missed, with a mean error in a change of 0.92 eV, against a bar of 0.35 and 1.76 for predicting no change", "least_change_taken_as_resolved": "0.95 eV"}, "conduction offset": {"bar": "missed, with a mean error in a change of 0.70 eV, against a bar of 0.35 and 1.42 for predicting no change", "least_change_taken_as_resolved": "0.95 eV"}}}, "known_limit": "Our DFT code often warns that a k-mesh, which is shifted off Γ, lacks the crystal's symmetry. For 107 bulk crystals with that warning, the HSE06 gaps were within 0.1 eV of VASP's. Its effect on the slabs is untested.", "no_result": "In the learned potential PET-MAD the two crystals' atoms mix at once, so the search found no abrupt interface.", "run_times": ["r²SCAN+rVV10 potentials and edges of a bulk crystal in our DFT code, 2 runs (10 atoms): 11 to 12 s each on 16 vCPUs (AMD EPYC).", "HSE06 band edges of a bulk crystal in our DFT code, 2 runs (10 atoms): 8 to 19 s each on 16 vCPUs (AMD EPYC)."]}